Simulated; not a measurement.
{"material": "P4₂/mnm MgF₂(100) on P-3m1 GeSb₄Te₇(0001)", "family": "junctions of semiconductors and insulators", "design": {"substrate": "GeSb4Te7", "film": "MgF2", "fit": 1}, "method": "Our DFT code. r²SCAN+rVV10 with PAW at 480 eV and a dipole correction, on two stoichiometric slabs that meet at one interface, in vacuum. A metal's slab is about 12 Å thick, and another's about 18 to 22 Å, or less in the densest crystals. The learned potential PET-MAD, with D3, thins the strained film, relaxes each slab's far face, and searches the placings of a few stored endings. It moves a magnetic metal, and some other magnets, only as a whole, and those thin as a usual metal does. For up to three pairs of endings, DFT then relaxes up to 6 Å on each side of the interface, with the rest of the film rigid, and the same atoms of each slab alone. The values are those of the pair with the highest work of separation less the cost of its two cuts, which is the potential's less what the bare slabs gain in DFT. Band edges are the unstrained bulk crystals' in HSE06, plus spin–orbit shifts from r²SCAN in VASP where an element is as heavy as Cu (in a magnet, only with Se, Br, Te or I). They are lined up by the atoms' potentials in each slab's middle, and followed to the interface along any field there. Where a metal's carriers enter r²SCAN's own bands, they are read just behind the relaxed atoms. The crystals were relaxed once beforehand in VASP's r²SCAN+rVV10, and PET-MAD ranked their faces.", "check_against_measurements": {"summary": "The valence offsets were compared with published measurements on 103 pairs, whatever face was measured, and the conduction offsets on 40, many of them derived from measured gaps. They were 0.91 and 0.93 eV off (root mean square). Half of the valence offsets were within 0.38 eV, but 19 missed by over 1 eV, and the worst by 3.9 eV. Sorted afterwards, those with a face that is said to be made neutral by a partly filled plane, or with a warning of a field, did no better than predicting no change, and those with a gap of over 6 eV were about 1.2 eV off. The work and the dipole are unchecked. About a fifth of the library was added after this comparison: most of its magnets, ordered alloys and semimetals, every crystal of over 24 atoms, and those with Pr, Nd or a noble gas.", "properties": {"valence offset": {"bar": "missed, with a mean error in a change of 0.92 eV, against a bar of 0.35 and 1.76 for predicting no change", "least_change_taken_as_resolved": "0.95 eV"}, "conduction offset": {"bar": "missed, with a mean error in a change of 0.70 eV, against a bar of 0.35 and 1.42 for predicting no change", "least_change_taken_as_resolved": "0.95 eV"}}}, "no_result": "The band edges of bulk GeSb₄Te₇ couldn't be calculated, so no DFT was run on the interface. The electrons did not reach self-consistency.", "run_times": ["r²SCAN+rVV10 potentials and edges of a bulk crystal in our DFT code, 2 runs (6 to 12 atoms): 3 to 17 s each on 16 vCPUs (AMD EPYC).", "HSE06 band edges of a bulk crystal in our DFT code, 2 runs (6 to 12 atoms): 5 to 36 s each on 16 vCPUs (AMD EPYC, Intel Xeon).", "a step, with no result: 393 s on 16 vCPUs (AMD EPYC).", "structure search with the learned potential PET-MAD and D3 (276 atoms): 532 s on 16 vCPUs (AMD EPYC)."]}